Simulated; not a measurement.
{"material": "Fm-3m NiO(100) on I-4 ZnAl₂Te₄(100)", "family": "junctions of semiconductors and insulators", "design": {"substrate": "ZnAl2Te4", "film": "NiO", "fit": 1}, "method": "One abrupt interface between two stoichiometric slabs in vacuum, at 0 K, with the film strained to the substrate. Indices are on the axes of each space group's standard setting. Each crystal was relaxed beforehand in r²SCAN+rVV10 in VASP. The learned potential PET-MAD ranked its faces and endings, and with D3 chose the arrangement, and but for magnetic metals and some other magnets set the film's thinning and inner displacements and each slab's far face, which DFT holds as they are. r²SCAN+rVV10 in our DFT code (PAW, 480 eV, dipole correction) relaxed up to 6 Å on each side of the interface, and the same atoms of each slab alone, for up to three pairs of endings. The values are those of the pair with the highest work of separation less the cost of its two cuts, which is the potential's less what the bare slabs gain in DFT. Band edges are those of the unstrained bulk crystals in HSE06, plus any spin–orbit shift from r²SCAN in VASP, lined up by the atoms' potentials in each slab's middle, and followed to the interface along any field there.", "check_against_measurements": {"summary": "The valence offsets were compared with published measurements on 103 pairs, whatever face was measured, and the conduction offsets on 40, many of them derived from measured gaps. They were 0.91 and 0.93 eV off (root mean square). Half of the valence offsets were within 0.38 eV, but 19 missed by over 1 eV, and the worst by 3.9 eV. Sorted afterwards, those with a face that is said to be made neutral by a partly filled plane, or with a warning of a field, did no better than predicting no change, and those with a gap of over 6 eV were about 1.2 eV off. The work and the dipole are unchecked. About a fifth of the library was added after this comparison: most of its magnets, ordered alloys and semimetals, every crystal of over 24 atoms, and those with Pr, Nd or a noble gas.", "properties": {"valence offset": {"bar": "missed, with a mean error in a change of 0.92 eV, against a bar of 0.35 and 1.76 for predicting no change", "least_change_taken_as_resolved": "0.95 eV"}, "conduction offset": {"bar": "missed, with a mean error in a change of 0.70 eV, against a bar of 0.35 and 1.42 for predicting no change", "least_change_taken_as_resolved": "0.95 eV"}}}, "known_limit": "Our DFT code often warns that a k-mesh, which is shifted off Γ, lacks the crystal's symmetry. For 107 bulk crystals with that warning, the HSE06 gaps were within 0.1 eV of VASP's. Its effect on the slabs is untested.", "warnings": ["HSE06 can miss a magnet's gap by over 1 eV. It makes those of iron(III)'s and chromium(III)'s oxides too wide, and those of manganese(II)'s compounds too narrow.", "Nothing tests how far the two crystals would react in time, or whether this interface could be grown. Other faces, endings or oxygen contents can give very different values."], "caution": "Some of these results are doubtful; see the notes after them.", "substrate": {"formula": "ZnAl2Te4", "space_group": "I-4", "lattice_lengths_A": [6.006, 6.006, 11.836], "face": "(100)", "cells_in_the_ending": 1, "outer_planes_before_relaxing": "Te₂, ZnAl₂ at 1.6 Å (the cut goes through a plane of Te₄, and leaves it partly filled, with Te₂)", "on_the_relaxed_bare_face": "each element's outermost atom lies at a depth of 0.0 Å for Te, 1.5 Å for Al and 2.0 Å for Zn", "hse06_gap_eV": 2.2, "r2scan_rvv10_gap_without_spin_orbit_coupling_eV": 2.06, "spin_orbit_coupling_included": true, "bare_ionisation_energy_eV": 6.1, "bare_electron_affinity_eV": 3.9}, "film": {"formula": "NiO", "space_group": "Fm-3m", "lattice_lengths_A": [4.149, 4.149, 4.149], "face": "(100)", "cells_in_the_ending": 1, "outer_planes_before_relaxing": "Ni₂O₂, Ni₂O₂ at 2.1 Å", "on_the_relaxed_bare_face": "each element's outermost atom lies at a depth of 0.0 Å for O and 0.0 Å for Ni", "space_group_note": "The group is that without the spins. The cell was relaxed in a magnetic order of lower symmetry.", "note": "The lattice lengths are the unstrained crystal's, and the bare levels the strained film's.", "hse06_gap_eV": 4.63, "r2scan_rvv10_gap_without_spin_orbit_coupling_eV": 2.4, "spin_orbit_coupling_included": false, "bare_ionisation_energy_eV": 6.09, "bare_electron_affinity_eV": 1.46}, "fit": "4 cells of NiO(100) on 1 of ZnAl₂Te₄(100), with [011] along [010], in 71.1 Å² and 186 atoms; the film is strained by +2.3% and +0.9% in the plane and −0.6% along its normal", "values": {"valence_offset_eV": 0.31, "conduction_offset_eV": 2.74, "work_of_separation_J_per_m2": 0.28, "shortest_distance_across_A": 2.95, "interface_dipole_eV": 0.3, "alignment": "staggered (type II), with the lower conduction edge in ZnAl₂Te₄ and the higher valence edge in NiO"}, "standard_errors": {}, "definitions": {"valence_offset_eV": "The film's valence edge less the substrate's.", "conduction_offset_eV": "The film's conduction edge less the substrate's.", "work_of_separation_J_per_m2": "The energy to part the interface into two relaxed slabs, with the film still strained.", "shortest_distance_across_A": "The shortest distance between an atom of the substrate and one of the film.", "interface_dipole_eV": "How far joining raises the film's levels against the substrate's, from where a common vacuum level puts them."}, "search": ["the learned potential PET-MAD, with D3's dispersion, relaxed 32 placings, and has a work of separation of 0.33 J/m² for this one", "ZnAl₂Te₄ ends, before relaxing and in one cell of its face, in Te₂, ZnAl₂ at 1.6 Å (the cut goes through a plane of Te₄, and leaves it partly filled, with Te₂)", "NiO ends, before relaxing and in one cell of its face, in Ni₂O₂, Ni₂O₂ at 2.1 Å", "the potential has no spin, and was given Mg in place of Ni"], "other_endings": [], "bonding": "shortest distance across 2.95 Å (Ni–Te, the film's atom first); contacts within 1.17 times their covalent radii and 0.7 Å of both atoms' shortest: Ni–Te 2.8 per nm² at 2.95–3.03 Å", "magnetism": ["bulk NiO is antiferromagnetic, with 1.6 µB on Ni, which came lowest from 3 collinear starts in VASP's r²SCAN before it was relaxed, by 170 meV for each magnetic atom; longer and non-collinear orders weren't tried, and the real crystal's may differ", "in our DFT code's spheres, which differ from VASP's, its magnetic atoms nearest the interface have 1.5 to 1.6 µB on Ni, against 1.6 µB on Ni at the bare face; inside the slab they have 1.6 µB on Ni", "NiO's cells are counted as magnetic ones, and its slab's moments needn't cancel", "with spins started as in the bulk, the joined cell has 0.0 µB, and its parts 0.0"], "moments_of_the_structures_atoms_bohr_magnetons": [-0.0, -0.0, -0.0, -0.0, -0.0, 0.0, -0.0, 0.0, -0.0, 0.0, -0.0, -0.0, 0.0, -0.0, -0.0, 0.0, -0.0, -0.0, 0.0, 0.0, 0.0, 0.0, 0.0, 0.0, 0.0, 0.0, 0.0, -0.0, -0.0, 0.0, -0.0, -0.0, 0.0, 0.0, -0.0, 0.0, -0.0, 0.01, -0.01, -0.0, -0.0, 0.01, 1.58, 0.05, -1.58, -0.05, 1.59, -0.04, -1.59, 0.04, 1.57, 0.0, -1.57, -0.0, 1.58, -0.0, -1.58, 0.0, 1.57, -0.0, -1.57, 0.0, 1.57, 0.0, -1.57, -0.0, 1.56, -0.0, -1.56, 0.01, 1.57, 0.04, -1.57, -0.04, 1.56, -0.05, -1.56, 0.05, 1.58, 0.05, -1.58, -0.05, 1.59, -0.04, -1.59, 0.04, 1.57, 0.0, -1.57, -0.0, 1.58, -0.0, -1.58, 0.0, 1.57, -0.0, -1.57, 0.0, 1.57, 0.0, -1.57, -0.0, 1.57, -0.0, -1.56, 0.0, 1.57, 0.04, -1.57, -0.04, 1.56, -0.05, -1.54, 0.05, 1.58, 0.05, -1.58, -0.05, 1.59, -0.04, -1.59, 0.04, 1.57, 0.0, -1.57, -0.0, 1.58, -0.0, -1.58, 0.0, 1.57, -0.0, -1.57, 0.0, 1.57, 0.0, -1.57, -0.0, 1.56, -0.0, -1.56, 0.0, 1.57, 0.04, -1.57, -0.04, 1.55, -0.05, -1.56, 0.05, 1.58, 0.05, -1.58, -0.05, 1.59, -0.04, -1.59, 0.04, 1.57, 0.0, -1.57, -0.0, 1.58, -0.0, -1.58, 0.0, 1.57, -0.0, -1.57, 0.0, 1.57, 0.0, -1.57, -0.0, 1.56, -0.01, -1.57, 0.0, 1.56, 0.03, -1.57, -0.04, 1.55, -0.05, -1.55, 0.05], "structure": {"cell_A": [[6.006, 0.0, 0.0], [0.0, 11.836, 0.0], [0.0, 0.0, 51.2]], "symbols": "Te Te Zn Al Al Te Te Te Te Zn Al Al Te Te Te Te Zn Al Al Te Te Te Te Zn Al Al Te Te Te Te Zn Al Al Te Te Te Te Zn Al Al Te Te Ni O Ni O Ni O Ni O Ni O Ni O Ni O Ni O Ni O Ni O Ni O Ni O Ni O Ni O Ni O Ni O Ni O Ni O Ni O Ni O Ni O Ni O Ni O Ni O Ni O Ni O Ni O Ni O Ni O Ni O Ni O Ni O Ni O Ni O Ni O Ni O Ni O Ni O Ni O Ni O Ni O Ni O Ni O Ni O Ni O Ni O Ni O Ni O Ni O Ni O Ni O Ni O Ni O Ni O Ni O Ni O Ni O Ni O Ni O Ni O Ni O Ni O Ni O Ni O Ni O Ni O Ni O Ni O Ni O Ni O Ni O Ni O", "substrate_atoms": 42, "positions_from_the_learned_potential_A": [[4.56, 7.34, 6.52], [1.44, 10.41, 6.61], [3.4, 6.43, 8.55], [2.59, 11.36, 8.62], [5.97, 8.82, 8.03], [1.43, 1.6, 9.63], [4.59, 4.35, 9.66], [4.51, 10.21, 9.85], [1.48, 7.56, 9.86], [6.0, 0.03, 11.27], [0.01, 5.9, 11.25], [3.02, 2.97, 11.26], [4.44, 7.49, 12.67], [1.59, 10.27, 12.69], [1.41, 4.35, 12.82], [4.57, 1.57, 12.84], [3.0, 5.92, 14.26], [3.0, 0.0, 14.26], [0.0, 8.88, 14.26], [1.43, 1.57, 15.67], [4.59, 4.35, 15.69], [4.42, 10.27, 15.83], [1.57, 7.49, 15.85], [0.0, 0.0, 17.26], [0.0, 5.92, 17.26], [3.0, 2.96, 17.26], [4.44, 7.49, 18.67], [1.59, 10.27, 18.69], [1.41, 4.35, 18.83], [4.57, 1.57, 18.85], [2.98, 5.96, 20.22], [3.02, 11.81, 20.24], [6.0, 8.88, 20.24], [1.52, 1.63, 21.65], [4.48, 4.3, 21.67], [4.41, 10.23, 21.86], [1.58, 7.54, 21.91], [5.67, 0.41, 22.92], [0.35, 5.5, 22.87], [3.04, 2.88, 23.43], [1.57, 4.5, 24.84], [4.43, 1.35, 24.91], [1.39, 7.43, 44.66], [2.89, 0.04, 44.68], [1.39, 10.39, 44.66], [2.89, 8.91, 44.68], [2.89, 0.04, 42.58], [1.39, 10.39, 42.56], [2.89, 8.91, 42.58], [1.39, 7.44, 42.56], [1.39, 10.39, 40.49], [2.89, 8.91, 40.48], [1.39, 7.44, 40.49], [2.89, 0.04, 40.48], [2.89, 8.91, 38.4], [1.39, 7.44, 38.4], [2.89, 0.04, 38.4], [1.39, 10.39, 38.4], [1.39, 7.43, 36.34], [2.89, 0.03, 36.34], [1.39, 10.39, 36.34], [2.89, 8.91, 36.34], [2.89, 0.03, 34.28], [1.39, 10.38, 34.28], [2.89, 8.9, 34.28], [1.39, 7.42, 34.28], [1.39, 10.39, 32.18], [2.89, 8.9, 32.21], [1.39, 7.43, 32.18], [2.89, 0.03, 32.21], [2.89, 8.91, 30.09], [1.39, 7.43, 30.12], [2.89, 0.04, 30.09], [1.39, 10.38, 30.13], [1.38, 1.51, 28.01], [2.88, 0.02, 28.04], [1.39, 10.39, 28.03], [2.89, 8.91, 28.0], [1.39, 1.52, 44.66], [2.89, 5.95, 44.68], [1.39, 4.48, 44.66], [2.89, 3.0, 44.68], [2.89, 5.96, 42.58], [1.39, 4.48, 42.56], [2.89, 3.0, 42.58], [1.39, 1.52, 42.56], [1.39, 4.48, 40.49], [2.89, 3.0, 40.48], [1.39, 1.52, 40.49], [2.89, 5.96, 40.48], [2.89, 3.0, 38.4], [1.39, 1.52, 38.4], [2.89, 5.96, 38.4], [1.39, 4.48, 38.4], [1.39, 1.51, 36.34], [2.89, 5.95, 36.34], [1.39, 4.47, 36.34], [2.89, 2.99, 36.34], [2.89, 5.95, 34.28], [1.39, 4.47, 34.28], [2.89, 2.99, 34.28], [1.39, 1.51, 34.28], [1.39, 4.47, 32.18], [2.89, 2.99, 32.21], [1.39, 1.51, 32.18], [2.89, 5.95, 32.21], [2.89, 2.99, 30.08], [1.39, 1.51, 30.13], [2.89, 5.94, 30.09], [1.39, 4.47, 30.13], [1.39, 7.42, 28.02], [2.9, 5.95, 28.03], [1.38, 4.46, 27.97], [2.89, 2.99, 28.03], [4.39, 7.43, 44.66], [5.89, 0.04, 44.68], [4.39, 10.39, 44.66], [5.89, 8.91, 44.68], [5.89, 0.04, 42.58], [4.39, 10.39, 42.56], [5.89, 8.91, 42.58], [4.39, 7.44, 42.56], [4.39, 10.39, 40.49], [5.89, 8.91, 40.48], [4.39, 7.44, 40.49], [5.89, 0.04, 40.48], [5.89, 8.91, 38.4], [4.39, 7.44, 38.4], [5.89, 0.04, 38.4], [4.39, 10.39, 38.4], [4.39, 7.43, 36.34], [5.89, 0.03, 36.34], [4.39, 10.39, 36.34], [5.89, 8.91, 36.34], [5.89, 0.03, 34.28], [4.39, 10.38, 34.28], [5.89, 8.9, 34.28], [4.39, 7.42, 34.28], [4.39, 10.38, 32.18], [5.89, 8.9, 32.21], [4.39, 7.43, 32.18], [5.89, 0.03, 32.21], [5.89, 8.91, 30.09], [4.39, 7.43, 30.13], [5.89, 0.03, 30.09], [4.39, 10.38, 30.12], [4.39, 1.51, 27.95], [5.9, 0.02, 28.02], [4.39, 10.39, 28.01], [5.89, 8.9, 28.0], [4.39, 1.52, 44.66], [5.89, 5.95, 44.68], [4.39, 4.48, 44.66], [5.89, 3.0, 44.68], [5.89, 5.96, 42.58], [4.39, 4.48, 42.56], [5.89, 3.0, 42.58], [4.39, 1.52, 42.56], [4.39, 4.48, 40.49], [5.89, 3.0, 40.48], [4.39, 1.52, 40.49], [5.89, 5.96, 40.48], [5.89, 3.0, 38.4], [4.39, 1.52, 38.4], [5.89, 5.96, 38.4], [4.39, 4.48, 38.4], [4.39, 1.51, 36.34], [5.89, 5.95, 36.34], [4.39, 4.47, 36.34], [5.89, 2.99, 36.34], [5.89, 5.95, 34.28], [4.39, 4.47, 34.28], [5.89, 2.99, 34.28], [4.39, 1.51, 34.28], [4.39, 4.47, 32.18], [5.89, 2.99, 32.21], [4.39, 1.51, 32.18], [5.89, 5.95, 32.21], [5.89, 2.99, 30.09], [4.39, 1.51, 30.12], [5.89, 5.94, 30.09], [4.39, 4.47, 30.13], [4.39, 7.42, 28.03], [5.89, 5.96, 28.01], [4.39, 4.46, 28.02], [5.9, 2.99, 28.05]], "relaxed_positions_A": [[4.56, 7.34, 6.52], [1.44, 10.41, 6.61], [3.4, 6.43, 8.55], [2.59, 11.36, 8.62], [5.97, 8.82, 8.03], [1.43, 1.6, 9.63], [4.59, 4.35, 9.66], [4.51, 10.21, 9.85], [1.48, 7.56, 9.86], [6.0, 0.03, 11.27], [0.01, 5.9, 11.25], [3.02, 2.97, 11.26], [4.44, 7.49, 12.67], [1.59, 10.27, 12.69], [1.41, 4.35, 12.82], [4.57, 1.57, 12.84], [3.0, 5.92, 14.26], [3.0, 0.0, 14.26], [0.0, 8.88, 14.26], [1.43, 1.57, 15.67], [4.59, 4.35, 15.69], [4.42, 10.27, 15.83], [1.57, 7.49, 15.85], [0.0, 0.0, 17.26], [0.0, 5.92, 17.26], [3.0, 2.96, 17.26], [4.44, 7.49, 18.67], [1.59, 10.27, 18.69], [1.41, 4.35, 18.83], [4.57, 1.57, 18.85], [3.0, 5.95, 20.27], [3.0, 11.82, 20.28], [6.0, 8.89, 20.27], [1.53, 1.64, 21.71], [4.47, 4.3, 21.74], [4.43, 10.27, 21.88], [1.56, 7.51, 21.92], [5.65, 0.49, 23.04], [0.39, 5.43, 22.97], [3.03, 2.89, 23.57], [1.58, 4.52, 25.0], [4.39, 1.32, 25.05], [1.39, 7.45, 44.57], [2.89, 0.05, 44.59], [1.39, 10.41, 44.57], [2.89, 8.93, 44.58], [2.89, 0.05, 42.49], [1.39, 10.41, 42.47], [2.89, 8.93, 42.49], [1.39, 7.45, 42.47], [1.39, 10.41, 40.4], [2.89, 8.93, 40.38], [1.39, 7.45, 40.4], [2.89, 0.05, 40.38], [2.89, 8.93, 38.31], [1.39, 7.45, 38.31], [2.89, 0.05, 38.31], [1.39, 10.41, 38.31], [1.39, 7.45, 36.25], [2.89, 0.05, 36.25], [1.39, 10.41, 36.25], [2.89, 8.93, 36.25], [2.89, 0.04, 34.19], [1.39, 10.4, 34.19], [2.89, 8.92, 34.19], [1.39, 7.44, 34.19], [1.39, 10.39, 32.13], [2.89, 8.91, 32.13], [1.39, 7.43, 32.13], [2.89, 0.04, 32.13], [2.89, 8.91, 30.07], [1.39, 7.43, 30.08], [2.89, 0.03, 30.07], [1.39, 10.39, 30.09], [1.39, 1.49, 28.05], [2.88, 0.01, 28.05], [1.39, 10.37, 28.05], [2.89, 8.9, 28.03], [1.39, 1.53, 44.57], [2.89, 5.97, 44.59], [1.39, 4.49, 44.57], [2.89, 3.01, 44.58], [2.89, 5.97, 42.49], [1.39, 4.49, 42.47], [2.89, 3.01, 42.49], [1.39, 1.53, 42.47], [1.39, 4.49, 40.4], [2.89, 3.01, 40.38], [1.39, 1.53, 40.4], [2.89, 5.97, 40.38], [2.89, 3.01, 38.31], [1.39, 1.53, 38.31], [2.89, 5.97, 38.31], [1.39, 4.49, 38.31], [1.39, 1.53, 36.25], [2.89, 5.97, 36.25], [1.39, 4.49, 36.25], [2.89, 3.01, 36.25], [2.89, 5.96, 34.19], [1.39, 4.48, 34.19], [2.89, 3.0, 34.19], [1.39, 1.52, 34.19], [1.39, 4.47, 32.13], [2.89, 3.0, 32.13], [1.39, 1.52, 32.13], [2.89, 5.95, 32.13], [2.89, 2.99, 30.06], [1.39, 1.51, 30.08], [2.89, 5.95, 30.07], [1.39, 4.47, 30.07], [1.39, 7.41, 28.05], [2.9, 5.94, 28.04], [1.38, 4.45, 28.02], [2.89, 2.98, 28.03], [4.39, 7.45, 44.57], [5.89, 0.05, 44.59], [4.39, 10.41, 44.57], [5.89, 8.93, 44.58], [5.89, 0.05, 42.49], [4.39, 10.41, 42.47], [5.89, 8.93, 42.49], [4.39, 7.45, 42.47], [4.39, 10.41, 40.4], [5.89, 8.93, 40.38], [4.39, 7.45, 40.4], [5.89, 0.05, 40.38], [5.89, 8.93, 38.31], [4.39, 7.45, 38.31], [5.89, 0.05, 38.31], [4.39, 10.41, 38.31], [4.39, 7.45, 36.25], [5.89, 0.05, 36.25], [4.39, 10.41, 36.25], [5.89, 8.93, 36.25], [5.89, 0.04, 34.19], [4.39, 10.4, 34.19], [5.89, 8.92, 34.19], [4.39, 7.44, 34.19], [4.39, 10.39, 32.13], [5.89, 8.91, 32.13], [4.39, 7.43, 32.13], [5.89, 0.04, 32.13], [5.89, 8.91, 30.07], [4.39, 7.43, 30.08], [5.89, 0.03, 30.07], [4.39, 10.39, 30.08], [4.4, 1.5, 28.0], [5.9, 0.01, 28.04], [4.39, 10.37, 28.05], [5.89, 8.9, 28.03], [4.39, 1.53, 44.57], [5.89, 5.97, 44.59], [4.39, 4.49, 44.57], [5.89, 3.01, 44.58], [5.89, 5.97, 42.49], [4.39, 4.49, 42.47], [5.89, 3.01, 42.49], [4.39, 1.53, 42.47], [4.39, 4.49, 40.4], [5.89, 3.01, 40.38], [4.39, 1.53, 40.4], [5.89, 5.97, 40.38], [5.89, 3.01, 38.31], [4.39, 1.53, 38.31], [5.89, 5.97, 38.31], [4.39, 4.49, 38.31], [4.39, 1.53, 36.25], [5.89, 5.97, 36.25], [4.39, 4.49, 36.25], [5.89, 3.01, 36.25], [5.89, 5.96, 34.19], [4.39, 4.48, 34.19], [5.89, 3.0, 34.19], [4.39, 1.52, 34.19], [4.39, 4.47, 32.13], [5.89, 3.0, 32.13], [4.39, 1.52, 32.13], [5.89, 5.95, 32.13], [5.89, 2.99, 30.07], [4.39, 1.51, 30.06], [5.89, 5.95, 30.06], [4.39, 4.47, 30.08], [4.39, 7.41, 28.05], [5.89, 5.94, 28.03], [4.39, 4.45, 28.05], [5.9, 2.98, 28.06]], "largest_force_eV_per_A": 0.07}, "notes_on_the_results": {"warnings": ["ZnAl₂Te₄'s bare levels, and so the dipole, are those of its partly filled plane, and may be far from a real surface's. So may the line-up, where the crystals hardly bond."]}, "run_times": ["structure search with the learned potential PET-MAD and D3 (186 atoms): 592 s on 16 vCPUs (AMD EPYC).", "r²SCAN+rVV10 potentials and edges of a bulk crystal in our DFT code, 2 runs (4 to 7 atoms): 7 to 11 s each on 16 vCPUs (AMD EPYC, Intel Xeon).", "HSE06 band edges of a bulk crystal in our DFT code, 2 runs (4 to 7 atoms): 9 s each on 16 vCPUs (AMD EPYC).", "r²SCAN+rVV10 relaxation of a slab in our DFT code, 3 runs (42 to 186 atoms): 88 to 3,707 s each on 16 vCPUs (Intel Xeon).", "r²SCAN+rVV10 single point of a slab in our DFT code, 3 runs (42 to 186 atoms): 26 to 881 s each on 16 vCPUs (AMD EPYC, Intel Xeon)."]}